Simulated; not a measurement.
{"formula": "Ba5SiSb2", "space_group": "Pnma", "property": "orbital make-up of the electronic states", "method": {"name": "r²SCAN+rVV10, with Löwdin's projections of the states", "program": "our DFT code", "known_error": "In our tests on 61 crystals, our DFT code and VASP agreed within 0.05 eV on a centre and 1 point on a share nine times in ten, but another choice of orbitals often changes a share by 10 to 60% of itself, and typically moves a centre by 0.1 eV, or by 0.3 for an early metal's d and 0.7 for a metal's p."}, "notes": ["Our DFT code projects the states on free atoms' orbitals, made orthogonal by Löwdin's method, and our own script averages over energy, so counts and shares are approximate.", "A shell's centre is the mean energy of the middle 80% of its filled states, over all its element's atoms, and its marks are the means around their 10% and 90% points. Its count includes its share of the bonds, so a formally empty shell has one too.", "Energies are from the valence-band top, and states are counted down to −17 eV. A shell may have gaps between its marks, so its centre is a mean and needn't be a level. Weight in a distant band can pull a mark far out, and the centre too.", "The shares of the highest filled and the lowest empty state are means over any states that are degenerate with them. Those within 0.3 eV can differ, since a flatter band nearby can outweigh that state.", "The rest of the states lies in shells that aren't named, such as most elements' outer s, or in no orbital, as between the atoms. Most metals' empty p shells aren't projected on, so their neighbours' counts and shares take in part of that weight.", "The empty d shell of Ba is projected on for the shares, and not for the counts.", "The d shell of Ba is wide enough to take in part of the neighbours' states, so its weight in the filled states can be too high.", "These states are calculated without spin–orbit coupling, which would split Ba 5p and Sb 5p.", "The remaining notes are on the crystal's structure and ground state.", "Without spin–orbit coupling, a narrow gap in r²SCAN+rVV10 of a compound of Sb, Te, Hg or Tl can be too wide as well as too narrow."], "values": {"filled_shells": {"Ba 5p": {"electrons_per_atom": 6.0, "centre_eV": -13.63, "lower_mark_eV": -14.0, "upper_mark_eV": -13.4}, "Si 3p": {"electrons_per_atom": 4.3, "centre_eV": -0.51, "lower_mark_eV": -2.2, "upper_mark_eV": -0.2}, "Sb 5s": {"electrons_per_atom": 1.8, "centre_eV": -7.95, "lower_mark_eV": -8.1, "upper_mark_eV": -7.8}, "Sb 5p": {"electrons_per_atom": 5.0, "centre_eV": -1.17, "lower_mark_eV": -1.9, "upper_mark_eV": -0.5}}, "shares_within_0.3_eV_of_the_valence_band_top_percent": {"Si 3p": 47, "Ba 5d": 29, "Sb 5p": 15, "the rest": 8}, "shares_within_0.3_eV_of_the_conduction_band_bottom_percent": {"Ba 5d": 76, "Si 3p": 5, "Sb 5p": 2, "the rest": 16}, "shares_of_the_highest_filled_state_percent": {"Si 3p": 58, "Ba 5d": 20, "Sb 5p": 11, "the rest": 11}, "shares_of_the_lowest_empty_state_percent": {"Ba 5d": 80, "Si 3p": 6, "Sb 5p": 2, "the rest": 13}}, "structure": {"cell": {"a": 14.007, "b": 10.414, "c": 8.885}, "sites": [["Ba", "4c", -0.0003, 0.25, 0.0568], ["Ba", "4c", 0.2011, 0.25, 0.6501], ["Ba", "4c", 0.2835, 0.25, 0.1716], ["Ba", "8d", 0.0756, 0.5263, 0.3179], ["Si", "4c", 0.0116, 0.25, 0.4403], ["Sb", "8d", 0.1685, 0.0057, 0.9382]], "relaxed_in": "r²SCAN+rVV10", "starting_structure": "a guess, made by putting other elements into another crystal's structure, and relaxing or resizing it with learned potentials"}, "ground_state": {"method": "r²SCAN+rVV10", "program": "our DFT code", "energy_above_hull_meV_per_atom": 0, "magnetic_order": "none"}, "notes_on_the_results": {"notes": ["The highest energy at which Ba 5p holds most of the states is −13.32 eV, and the next band begins 5.00 eV above that."]}, "run_times": {"this_property": ["Our DFT code, r²SCAN+rVV10 single point with density of states, 2 runs (32 atoms, 36 k-points, 168-point k-mesh for the density of states): 3.6 to 3.7 min each on 16 vCPUs (AMD EPYC).", "Of these, the runs added for the analysis of the shells (methods run: r²SCAN+rVV10) used 59 vCPU-minutes.", "Of these, the runs added for the analysis of the band edges (methods run: r²SCAN+rVV10) used 58 vCPU-minutes.", "A calculation may also rest on runs that weren't added for it."]}}